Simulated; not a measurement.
{"property": "segregation of a dopant, solute or vacancy to a planar fault", "host": "CdS", "host_structure": "wurtzite", "fault": "I2 stacking fault on (0 0 0 1)", "guest": "Ag on a site of Cd, at a charge of −1", "series": ["Guests on sites of Cd at the I2 stacking fault on (0 0 0 1) in wurtzite CdS"], "definition": "A segregation energy is that of the cell with the guest at a site, less that with it at the reference, 13.1 Å from the fault's middle. A negative one means that the fault binds the guest. The cell has a uniform background of opposite charge, and no free carriers. The record is for this charge alone, which needn't be the stable one. The fault is polar: in r²SCAN an electron's potential energy steps by −0.079 eV across it, as the height rises towards the cation face. So a negative guest lies 0.079 eV higher anywhere below the fault, until free carriers screen the step. Its energies are shifted to count from the crystal on the other side, with the repeated cell's own field taken out. Every method takes r²SCAN's step, so they agree more than they otherwise would.", "method": "r²SCAN, with plane waves and PAW, in a fixed periodic cell of 192 sites, in which the faults lie 27 Å apart and the guest 14.4 Å from its images. The learned potential PET-MAD, which knows no charge, relaxed 20 starts, with the guest or its neighbours pushed off each site. r²SCAN relaxed every atom, from each ideal site, shaken and without symmetry. The plane waves faded out smoothly about a cutoff of 420 eV, with Gaussian smearing of 0.01 eV, and energies are taken to zero width. The k-mesh was 2×2×1, shifted off Γ. The DFT code's search for lower electronic states ran on each final structure, and included magnetic ones. HSE06 and PBEsol repeated the main sites as single points on r²SCAN's structures, at 330 and 330 eV. The structures were scaled by 0.991 for PBEsol, which brings the pure host to that functional's own volume. There is no spin–orbit coupling, and no vibration or temperature. Neighbours are listed out to 3.10 Å, or to 1.22 times the nearest one's distance if that is more.", "known_errors": "No segregation energy has been checked against a measurement. Wider or longer cells moved ten guests' energies by 0.003 eV (3%) on average, and at most by 0.019. A search with about three times the starts, and harder shakes, changed one of 32 cases drawn at random by over 0.01 eV: an interstitial H, by 0.08. None of those guests had a lone pair.", "segregation_energy_on_the_site_nearest_the_fault's_middle_eV": {"r2SCAN": 0.022, "HSE06": 0.023, "PBEsol": 0.021}, "agreement": "The methods agree on the sign. They span 0.002, or 9% of their mean size.", "lowest_site_near_the_fault": {"height_ang": 3.8, "segregation_energy_eV": {"r2SCAN": -0.002, "HSE06": -0.002, "PBEsol": -0.001}}, "sites": [{"height_ang": 0.42, "segregation_energy_eV": {"r2SCAN": 0.022, "HSE06": 0.023, "PBEsol": 0.021}, "r2SCAN": {"without_the_guest": {"stacking": "cubic", "neighbours_ang": "3 S at 2.545, 1 S at 2.550", "bader_charge_e": 0.94}, "neighbours_ang": "3 S at 2.551, 1 S at 2.559", "move_off_the_site_ang": 0.01, "bader_charge_e": 0.42, "gap_on_a_mesh_that_misses_the_band_edges_eV": 1.67}}, {"height_ang": -2.97, "segregation_energy_eV": {"r2SCAN": 0.064, "HSE06": 0.065, "PBEsol": 0.061}, "r2SCAN": {"without_the_guest": {"stacking": "cubic", "neighbours_ang": "3 S at 2.544, 1 S at 2.550", "bader_charge_e": 0.94}, "neighbours_ang": "1 S at 2.547, 3 S at 2.554", "move_off_the_site_ang": 0.04, "bader_charge_e": 0.42, "gap_on_a_mesh_that_misses_the_band_edges_eV": 1.63}}, {"height_ang": 3.8, "segregation_energy_eV": {"r2SCAN": -0.002, "HSE06": -0.002, "PBEsol": -0.001}, "r2SCAN": {"without_the_guest": {"stacking": "hexagonal", "neighbours_ang": "4 S at 2.547", "bader_charge_e": 0.94}, "neighbours_ang": "3 S at 2.550, 1 S at 2.561", "move_off_the_site_ang": 0.0, "bader_charge_e": 0.42, "gap_on_a_mesh_that_misses_the_band_edges_eV": 1.69}}, {"height_ang": 10.57, "segregation_energy_eV": {"r2SCAN": 0.0}, "r2SCAN": {"without_the_guest": {"stacking": "hexagonal", "neighbours_ang": "4 S at 2.546", "bader_charge_e": 0.95}, "neighbours_ang": "1 S at 2.548, 3 S at 2.554", "move_off_the_site_ang": 0.04, "bader_charge_e": 0.42, "gap_on_a_mesh_that_misses_the_band_edges_eV": 1.63}}, {"height_ang": -13.12, "role": "the reference", "stands_at_eV": 0.079, "r2SCAN": {"without_the_guest": {"stacking": "hexagonal", "neighbours_ang": "4 S at 2.546", "bader_charge_e": 0.95}, "neighbours_ang": "1 S at 2.549, 3 S at 2.554", "move_off_the_site_ang": 0.03, "bader_charge_e": 0.42, "gap_on_a_mesh_that_misses_the_band_edges_eV": 1.61}}], "clean_fault_r2SCAN": {"energy_mJ_per_m2": 12.5, "expansion_along_the_normal_ang": 0.011, "volume_for_each_site_ang3": 25.41}, "perfect_crystal_r2SCAN": {"space_group": "P6_3mc (186)", "unstrained_cell_to_which_the_indices_refer": {"a_ang": 4.164, "b_ang": 4.164, "c_ang": 6.765, "alpha": 90.0, "beta": 90.0, "gamma": 120.0}, "bulk_modulus_at_fixed_shape_and_sites_GPa": 60, "unstrained_gap_eV": 1.64}, "structures_r2SCAN": {"about": "The atoms are those nearest the guest, in Å from it, with z along the fault's normal.", "cell_ang": [[12.492, -7.212, 0.0], [0.0, 14.424, 0.0], [-2.082, -1.202, 27.071]], "at_a_height_of_0.42_ang": ["Ag 0.000 0.000 0.000", "S 2.085 -1.204 -0.842", "S -2.086 -1.204 -0.842", "S -0.001 2.408 -0.842", "S -0.001 0.001 2.559", "Cd -0.001 -2.367 3.359", "Cd -2.052 1.185 3.359", "Cd 2.050 1.185 3.361", "Cd 2.082 -1.202 -3.343", "Cd -2.084 -1.202 -3.344", "Cd -0.001 2.406 -3.343", "Cd 4.130 -0.021 -0.023", "Cd 2.082 -3.567 -0.023", "Cd 2.046 3.588 -0.024", "Cd -4.131 -0.021 -0.024", "Cd -2.048 3.588 -0.023", "Cd -2.085 -3.567 -0.023"], "at_the_reference": ["Ag 0.000 0.000 0.000", "S 0.001 0.000 2.549", "S 2.082 1.202 -0.864", "S 0.000 -2.404 -0.864", "S -2.082 1.202 -0.864", "Cd 0.000 -2.371 3.338", "Cd -2.053 1.186 3.338", "Cd 2.054 1.186 3.338", "Cd 2.083 3.564 -0.045", "Cd 4.128 0.022 -0.045", "Cd -2.045 -3.585 -0.045", "Cd 2.045 -3.585 -0.045", "Cd -4.128 0.022 -0.045", "Cd -2.082 3.564 -0.045", "Cd 2.076 1.199 -3.365", "Cd 0.000 -2.397 -3.365", "Cd -2.076 1.199 -3.365", "S 0.000 0.000 -4.254"]}, "run_times": ["r²SCAN relaxation of the perfect crystal, in the DFT code (4 atoms): 13 s on 8 vCPUs (AMD EPYC).", "r²SCAN relaxation of a fault, with single points of it and of the perfect crystal, in the DFT code, 2 runs (16 to 28 atoms): 48 to 84 s each on 16 vCPUs (AMD EPYC).", "a search of a guest's sites and forms on the learned potential PET-MAD (192 atoms): 76 s on 16 vCPUs (AMD EPYC).", "r²SCAN runs of the wide cell without a guest, in the DFT code, 2 runs (192 atoms): 28 to 212 s each on 16 vCPUs (AMD EPYC, Intel Xeon).", "r²SCAN relaxation and single point of a guest at one site, in the DFT code, 5 runs (192 atoms): 516 to 1,260 s each on 16 vCPUs (AMD EPYC, Intel Xeon).", "HSE06 single points on r²SCAN's structures, in the DFT code (192 atoms): 3,003 s on 32 vCPUs (AMD EPYC).", "PBEsol search for the perfect crystal's volume, in the DFT code (4 atoms): 5 s on 8 vCPUs (AMD EPYC).", "PBEsol single points on r²SCAN's structures, in the DFT code, 4 runs (192 atoms): 194 to 295 s each on 16 vCPUs (AMD EPYC, AMD EPYC 9755)."]}